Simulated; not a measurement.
{"material": "amorphous As₄₁Ga₁₄Te₄₅", "family": "chalcogenide glasses", "design": {"Ge": 0, "As": 41, "Sb": 0, "Si": 0, "Ga": 14, "chalcogens": {"Te": 100}}, "nominal_atomic_percent": {"As": 41, "Ga": 14, "Te": 45.0}, "method": "One small cell of this glass, which a learned potential quenched from the melt. r²SCAN-D3 in the DFT code relaxed the atoms without spin, in a cell whose volume the potential had set, and HSE06 was run on the result. A gap lies between a cell's highest filled and lowest empty levels at Γ. The gap without tail states leaves about four orbitals per hundred atoms out of each band. The formation energy is from the elements' crystals, with no correction. The quench is many orders of magnitude faster than any real melt's, and the glass has no hydrogen or pores, so a deposited film may be denser or lighter. This composition may crystallise or unmix when it is really melted. In tests r²SCAN-D3 lowered the potential's resting cells by 20 to 75 meV/atom, so the potential's structures are approximate.", "check_against_measurements": "None of these values has been checked against measurements.", "atoms_in_the_cell": {"As": 33, "Ga": 11, "Te": 36}, "shows_crystalline_order": false, "formation_energy_ev_per_atom": -0.01, "r2scan_gap_ev": 0.214, "r2scan_gap_without_tail_states_ev": 1.052, "hse06_gap_ev": 0.332, "hse06_gap_without_tail_states_ev": 1.386, "relaxation": {"converged": true, "steps": 12, "energy_change_ev": -1.762, "largest_force_left_ev_per_angstrom": 0.066}, "structure_from_the_learned_potential": {"cubic_cell_side_angstrom": 13.631, "positions_angstrom": {"As": [[10.772, 3.29, 2.58], [4.519, 2.209, 10.938], [4.893, 0.908, 4.58], [9.373, 8.94, 7.524], [13.39, 7.841, 0.022], [6.833, 4.174, 6.529], [12.195, 13.314, 6.333], [10.593, 0.299, 12.817], [6.69, 1.863, 7.513], [6.666, 11.406, 6.062], [6.32, 7.567, 5.72], [8.75, 11.583, 10.419], [0.226, 11.476, 6.101], [8.085, 9.234, 10.812], [6.544, 1.229, 11.909], [7.501, 3.303, 4.302], [9.917, 3.705, 4.835], [12.338, 5.0, 1.735], [10.149, 5.705, 10.934], [7.262, 1.012, 5.24], [5.579, 10.21, 7.994], [10.896, 10.932, 3.421], [12.781, 9.836, 4.602], [5.449, 6.282, 3.779], [7.179, 8.415, 8.563], [1.002, 4.624, 8.662], [10.514, 13.083, 4.492], [10.371, 2.71, 12.318], [4.254, 8.763, 6.443], [9.79, 6.21, 4.845], [2.295, 10.613, 9.129], [1.804, 9.143, 0.342], [3.483, 7.787, 3.377]], "Ga": [[9.019, 3.012, 0.767], [12.46, 11.331, 1.526], [1.809, 4.842, 10.994], [13.584, 1.591, 10.593], [3.31, 2.154, 13.095], [5.372, 1.239, 2.149], [0.482, 4.836, 3.444], [2.823, 8.367, 10.002], [4.859, 10.935, 11.848], [11.772, 1.055, 3.078], [8.402, 2.534, 10.788]], "Te": [[8.426, 10.453, 0.035], [3.599, 6.81, 8.035], [7.432, 5.063, 0.592], [12.901, 3.975, 5.681], [2.299, 11.602, 11.57], [13.47, 10.185, 8.378], [7.807, 5.027, 10.064], [11.706, 6.415, 6.601], [4.458, 11.978, 4.66], [4.523, 3.675, 1.389], [1.867, 0.562, 9.117], [6.275, 12.694, 10.294], [0.806, 3.064, 12.69], [11.862, 9.867, 13.049], [1.086, 10.461, 2.634], [0.63, 7.247, 11.107], [12.362, 3.382, 9.16], [9.119, 1.631, 8.421], [2.959, 6.853, 0.992], [9.438, 11.555, 7.844], [3.526, 13.535, 0.794], [2.632, 2.783, 7.697], [1.428, 6.894, 4.727], [2.093, 2.851, 2.946], [11.192, 7.116, 2.784], [7.863, 0.753, 1.481], [4.453, 4.474, 5.446], [7.531, 9.485, 4.472], [4.922, 8.338, 11.539], [10.454, 8.35, 9.941], [4.427, 4.815, 11.133], [5.871, 11.186, 0.641], [12.036, 13.138, 10.801], [9.539, 6.645, 13.314], [0.234, 1.12, 4.754], [12.815, 0.222, 0.803]]}}, "structure_relaxed_by_dft": {"cubic_cell_side_angstrom": 13.631, "positions_angstrom": {"As": [[10.744, 3.294, 2.604], [4.341, 1.863, 11.142], [4.733, 1.036, 4.752], [9.398, 9.0, 7.15], [0.069, 8.023, 13.628], [6.777, 4.212, 6.636], [12.385, 13.375, 6.224], [10.503, 0.189, 12.69], [6.556, 1.872, 7.538], [6.721, 11.444, 5.91], [6.316, 7.396, 5.672], [8.744, 11.334, 10.465], [0.218, 11.396, 6.146], [8.023, 8.948, 10.569], [6.578, 1.099, 11.911], [7.477, 3.367, 4.364], [9.908, 3.468, 4.913], [12.127, 5.246, 1.972], [10.254, 5.832, 11.013], [7.151, 1.055, 5.242], [5.731, 10.177, 7.797], [10.873, 10.96, 3.539], [12.815, 9.793, 4.552], [5.421, 6.2, 3.701], [7.31, 8.355, 8.283], [0.864, 4.756, 8.692], [10.506, 13.156, 4.587], [10.327, 2.614, 12.399], [4.317, 8.728, 6.368], [9.781, 5.918, 5.312], [2.353, 10.687, 9.044], [2.024, 9.406, 0.469], [3.617, 7.863, 3.382]], "Ga": [[8.955, 3.051, 0.775], [12.275, 11.266, 1.532], [1.808, 4.685, 10.965], [13.587, 1.574, 10.508], [3.09, 1.898, 13.259], [5.142, 1.33, 2.332], [0.414, 5.159, 3.56], [2.96, 8.499, 9.97], [4.859, 11.171, 11.898], [11.78, 1.041, 3.076], [8.421, 2.473, 10.801]], "Te": [[8.423, 10.37, 13.631], [3.773, 6.831, 8.116], [7.475, 5.203, 0.447], [13.147, 3.78, 5.647], [2.327, 11.846, 11.439], [13.486, 10.169, 8.444], [7.945, 5.039, 10.166], [12.006, 6.133, 6.66], [4.439, 11.985, 4.715], [4.234, 3.69, 1.271], [2.229, 0.784, 9.217], [6.403, 12.642, 10.203], [0.732, 2.967, 12.677], [11.915, 9.841, 12.997], [1.025, 10.623, 2.679], [0.804, 7.227, 11.16], [12.362, 3.379, 9.156], [9.016, 1.568, 8.389], [3.125, 7.073, 0.947], [9.552, 11.49, 7.853], [3.297, 13.43, 1.124], [2.392, 2.941, 7.556], [1.53, 7.172, 4.783], [2.029, 3.19, 2.965], [10.469, 6.958, 3.019], [7.665, 0.913, 1.655], [4.422, 4.412, 5.383], [7.704, 9.382, 4.571], [5.086, 8.619, 11.473], [10.572, 8.199, 9.827], [4.44, 4.385, 10.702], [5.951, 11.336, 0.649], [12.005, 13.149, 10.642], [9.474, 6.953, 13.363], [0.428, 0.739, 4.414], [12.579, 0.141, 0.725]]}}, "run_times": ["a learned potential's quench at 0.5 K/ps in LAMMPS, 4 melts to a run, 4 runs (400 atoms): 4,960 to 5,501 s each on 4 vCPUs (Intel Xeon).", "a learned potential's quench of 6 small cells in LAMMPS (80 atoms): 190 s on 4 vCPUs (Intel Xeon).", "r²SCAN-D3 relaxation, 6 runs (80 atoms): 113 to 676 s each on 16 vCPUs (AMD EPYC, Intel Xeon).", "r²SCAN-D3 single point, 6 runs (80 atoms): 9 to 34 s each on 16 vCPUs (AMD EPYC, Intel Xeon).", "HSE06 single point, 6 runs (80 atoms): 31 to 62 s each on 16 vCPUs (AMD EPYC, Intel Xeon)."]}